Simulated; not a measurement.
{"formula": "Ta4CTe8", "space_group": "Pbam", "property": "Bader charges", "method": {"name": "r²SCAN+rVV10, with Bader's analysis of the density", "program": "our DFT code", "known_error": "In our tests on over 100 crystals, our DFT code's and VASP's mean charges of an element differed by 0.01 e in the median, and by about 0.3 e at most, in perchlorates, where our DFT code's match a calculation with all the electrons."}, "notes": ["Sites are numbered by element in the order of the structure's list, and are given only where an element's atoms differ by 0.05 e or more.", "A Bader charge is not an oxidation state: in a salt it's usually smaller, and in an alloy it also counts how the atoms share the space.", "Our own script averages the atoms' charges, and gives any maximum of the density on a bond between two like atoms of a non-metal or metalloid to those atoms.", "Electrons between the atoms, as in an electride, count as an atom's unless the density has a maximum there.", "The values leave out spin–orbit coupling."], "structure": {"cell": {"a": 11.18, "b": 16.824, "c": 3.576}, "sites": [["Ta", "4g", 0.1574, 0.0723, 0], ["Ta", "4h", 0.0772, 0.9308, 0.5], ["C", "2a", 0, 0, 0], ["Te", "4g", 0.1216, 0.6721, 0], ["Te", "4g", 0.2081, 0.8285, 0], ["Te", "4h", 0.087, 0.189, 0.5], ["Te", "4h", 0.1904, 0.494, 0.5]], "relaxed_in": "r²SCAN+rVV10", "starting_structure": "a guess, made by putting other elements into another crystal's structure, and relaxing or resizing it with learned potentials"}, "values": {"mean_charges_e": {"Ta": 1.38, "C": -2.06, "Te": -0.43}, "charges_of_unlike_sites_e": {"Te1": -0.2, "Te2": -0.32, "Te3": -0.59, "Te4": -0.61}, "mean_basin_volumes_Å3": {"Ta": 14.2, "C": 12.5, "Te": 33.4}}, "ground_state": {"method": "r²SCAN+rVV10", "program": "our DFT code", "energy_above_hull_meV_per_atom": 0, "magnetic_order": "none"}, "run_times": {"this_property": ["Our DFT code, r²SCAN+rVV10 single point with Bader charges (26 atoms, 168 k-points): 76 s on 16 vCPUs (Intel Xeon)."]}}